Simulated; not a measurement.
{"formula": "Na3PaS4", "space_group": "P2/c", "property": "effective masses", "method": {"name": "r²SCAN without spin–orbit coupling or phonons, as the bare bands' conductivity masses, averaged over each edge's carriers at 300 K", "program": "The DFT code and BoltzTraP2 26.3.1"}, "notes": ["A carrier's mass is the harmonic mean over directions.", "The distance to the next band is the least at one k-point, among the states within 0.1 eV of the edge.", "A density-of-states mass gives the effective density of states at 300 K, and can lie under the conductivity mass where a band isn't parabolic.", "Values are capped at 50 mₑ. A heavier mass is only rough, and the interpolation's noise can make it far too light.", "In reality an actinide's 5f bands are much changed by spin–orbit coupling and by correlation, which are left out, so the figures for any edge that is made of them are only a rough guide.", "Coordinates of k are in the reciprocal axes of the conventional cell.", "The remaining notes are on the crystal's structure and ground state.", "Few compounds of Pa have been made, so a missing competing phase is likelier than usual.", "The gap in r²SCAN is typically 20 to 30% too narrow, by our tests.", "With spin–orbit coupling a gap in r²SCAN is usually too narrow, so it needn't be nearer the real one than the gap without."], "caution": "Some of these results are doubtful; see the notes after them.", "values": {"electron_mass_mₑ": 19, "electron_masses_by_direction_mₑ": {"along c": 9.9, "normal to the bc plane": 27, "along b": "over 50"}, "electron_density_of_states_mass_mₑ": 13, "effective_density_of_conduction_states_at_300_K_per_cm3": 1.1e+21, "conduction_bottom_at": "zone-boundary point k = (0.5, 0.5, 0)", "distance_to_the_next_conduction_band_eV": 0.0, "hole_mass_mₑ": 2.7, "hole_masses_by_direction_mₑ": {"at 3° from [101]": 1.7, "along b": 2.3, "at 2° from [10−1]": 16}, "hole_density_of_states_mass_mₑ": 5.1, "effective_density_of_valence_states_at_300_K_per_cm3": 2.9e+20, "valence_top_at": "near k = (0.46, 0, −0.4)", "distance_to_the_next_valence_band_eV": 0.0}, "structure": {"cell": {"a": 6.994, "b": 8.091, "c": 6.949, "beta": 110.04}, "sites": [["Na", "2e", 0, 0.1084, 0.25], ["Na", "2e", 0, 0.6317, 0.25], ["Na", "2f", 0.5, 0.8798, 0.25], ["Pa", "2f", 0.5, 0.3617, 0.25], ["S", "4g", 0.2604, 0.1441, 0.0227], ["S", "4g", 0.2803, 0.3938, 0.4983]], "relaxed_in": "r²SCAN", "starting_structure": "a guess, made by putting other elements into another crystal's structure, and relaxing or resizing it with learned potentials"}, "ground_state": {"method": "r²SCAN", "program": "dft", "energy_above_hull_meV_per_atom": 0, "magnetic_order": "none"}, "notes_on_the_results": {"notes": ["Electrons, whose edge lies at the zone-boundary point k = (0.5, 0.5, 0): 9.92 mₑ along c, 26.9 normal to the bc plane and 59 along b, with a harmonic mean of 19.4. Their density-of-states mass, with all bands and valleys, is 12.6 mₑ. At the edge's own wavevector, the next band lies 0.08 eV higher. Among the states within 0.1 eV of the edge, that vertical distance falls to zero.", "HSE06 puts the conduction bottom near k = (0.3, 0.04, −0.25), so the electrons' masses may differ from these.", "The remaining notes are on the crystal's structure and ground state.", "Learned potentials relaxed some other structures of this formula and put them higher, and DFT didn't calculate them, so one may still be lower."], "on_the_method": {"known_error": "We have no test on bands as narrow as its electrons', whose masses depend strongly on the functional, and whose real carriers often hop as small polarons."}}, "run_times": {"this_property": ["r²SCAN single point with band energies, 6 runs (16 atoms, 36 k-points): from 10 s (bands at 288 k-points) to 50 s (bands at 320 k-points) on 16 vCPUs, summing to 2.5 min.", "BoltzTraP2, band interpolation and Boltzmann transport (16 atoms, 15 bands, 618 irreducible k-points): 21 s on 4 vCPUs (AMD EPYC).", "Together these used 41 vCPU-minutes."]}}